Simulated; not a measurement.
{"material": "Pm-3m YPt₃(110) on F-43m BeS(110)", "family": "metals on semiconductors and insulators", "design": {"substrate": "BeS", "film": "YPt3", "fit": 1}, "method": "One abrupt interface between two stoichiometric slabs in vacuum, at 0 K, with the film strained to the substrate. Indices are on the axes of each space group's standard setting. Each crystal was relaxed beforehand in r²SCAN+rVV10 in VASP. The learned potential PET-MAD ranked its faces and endings, and with D3 chose the arrangement, and but for magnetic metals and some other magnets set the film's thinning and inner displacements and each slab's far face, which DFT holds as they are. r²SCAN+rVV10 in our DFT code (PAW, 480 eV, dipole correction) relaxed up to 6 Å on each side of the interface, and the same atoms of each slab alone, for up to three pairs of endings. The values are those of the pair with the highest work of separation less the cost of its two cuts, which is the potential's less what the bare slabs gain in DFT. Band edges are those of the unstrained bulk crystals in HSE06, plus any spin–orbit shift from r²SCAN in VASP, lined up by the atoms' potentials in each slab's middle, and followed to the interface along any field there.", "check_against_measurements": {"summary": "The barriers were compared with published measurements on 249 pairs, whatever face was measured and with a pair's two barriers related by its measured gap, and were 0.45 eV off for electrons and 0.53 for holes (root mean square), with the largest misses on wide gaps. Their differences between two substrates under one metal beat predicting none, though for electrons only narrowly without the gaps of over 5 eV, but those between two metals on one substrate didn't: they were 0.44 eV off against 0.38, though 70% of those measured at 0.2 eV or more had the right sign. The works were compared with those of 62 pairs, mostly from liquid drops on ceramics or glass and then raised by 28% (the median by which the solid metals' calculated surface energies exceed their liquids' measured surface tensions), and were 0.76 J/m² too high on average, most of all on nitrides, SiC and diamond, and their differences were worse than predicting none (1.04 against 0.54 J/m²). The dipole is unchecked. Where two metals' barriers were calculated to differ by 0.65 eV or more, the measured difference was typically a third of that, so a ranking of metals is the calculation's, and may not hold in real contacts. The 25 electron barriers that were calculated at 0.6 eV or less, with 1.5 eV or more for holes, were 0.5 eV too low on average. About a fifth of the library was added after this comparison: most of its magnets, ordered alloys and semimetals, every crystal of over 24 atoms, and those with Pr, Nd or a noble gas. Eleven electron barriers with those metals, seven of them Cr's, were then 0.77 eV off, or 0.43 without Cr on BN, which was 2.2 eV too low. Three more were stopped unfinished.", "properties": {"electron barrier": {"bar": "missed, with an error in a change of substrate of 0.63 eV, against a bar of 0.40 and 1.31 for predicting no change", "least_change_taken_as_resolved": "0.65 eV"}, "hole barrier": {"bar": "missed, with an error in a change of substrate of 0.80 eV, against a bar of 0.40 and 1.71 for predicting no change", "least_change_taken_as_resolved": "0.8 eV"}}, "failed": {"a barrier's change between two metals on one substrate": "an error of 0.44 eV, against a bar of 0.40 and 0.38 for predicting no change", "work of separation": "an error in a change of 1.04 J/m², against a bar of 0.45 and 0.54 for predicting no change"}}, "known_limit": "Against measurements of liquid metals on crystals with a gap, this method's works of separation did worse than predicting no change. They are those of ideal, clean faces, and can be many times the measured ones, above all on diamond, SiC and nitrides. Our DFT code often warns that a k-mesh, which is shifted off Γ, lacks the crystal's symmetry. For 107 bulk crystals with that warning, the HSE06 gaps were within 0.1 eV of VASP's. Its effect on the slabs is untested.", "warnings": ["Nothing tests how far the two crystals would react in time, or whether this interface could be grown. Other faces, endings or oxygen contents can give very different values."], "substrate": {"formula": "BeS", "space_group": "F-43m", "lattice_lengths_A": [4.865, 4.865, 4.865], "face": "(110)", "cells_in_the_ending": 1, "outer_planes_before_relaxing": "BeS, BeS at 1.7 Å", "on_the_relaxed_bare_face": "each element's outermost atom lies at a depth of 0.0 Å for S and 0.5 Å for Be", "hse06_gap_eV": 4.08, "r2scan_rvv10_gap_without_spin_orbit_coupling_eV": 3.53, "spin_orbit_coupling_included": false, "bare_ionisation_energy_eV": 7.17, "bare_electron_affinity_eV": 3.1}, "film": {"formula": "YPt3", "space_group": "Pm-3m", "lattice_lengths_A": [4.088, 4.088, 4.088], "face": "(110)", "cells_in_the_ending": 1, "outer_planes_before_relaxing": "Pt₂, YPt at 1.4 Å, Pt₂ at 2.9 Å", "on_the_relaxed_bare_face": "each element's outermost atom lies at a depth of 0.0 Å for Pt and 1.1 Å for Y", "note": "The lattice lengths are the unstrained crystal's, and the bare levels the strained film's.", "bare_work_function_eV": 4.79}, "fit": "2 cells of YPt₃(110) on 3 of BeS(110), with [1-10] along [1-1-2], in 50.2 Å² and 98 atoms; the film is strained by +3.0% and +3.0% in the plane and −2.0% along its normal", "values": {"electron_barrier_eV": 1.7, "hole_barrier_eV": 2.38, "work_of_separation_J_per_m2": 1.71, "shortest_distance_across_A": 2.25, "interface_dipole_eV": -0.01}, "standard_errors": {}, "definitions": {"electron_barrier_eV": "The substrate's conduction edge less the Fermi level.", "hole_barrier_eV": "The Fermi level less the substrate's valence edge.", "work_of_separation_J_per_m2": "The energy to part the interface into two relaxed slabs, with the film still strained.", "shortest_distance_across_A": "The shortest distance between an atom of the substrate and one of the film.", "interface_dipole_eV": "How far joining raises the film's levels against the substrate's, from where a common vacuum level puts them."}, "search": ["the learned potential PET-MAD, with D3's dispersion, relaxed 32 placings of 3 pairs of endings, and has a work of separation of 1.83 J/m² for this one", "BeS ends, before relaxing and in one cell of its face, in BeS, BeS at 1.7 Å", "YPt₃ ends, before relaxing and in one cell of its face, in Pt₂, YPt at 1.4 Å, Pt₂ at 2.9 Å"], "other_endings": ["in the same DFT with YPt₃ ending in YPt, Pt₂ at 1.4 Å, YPt at 2.9 Å, which ranks 0.35 J/m² behind: electron barrier 1.99 eV, hole barrier 2.08 eV, dipole −1.74 eV and work of separation 1.37 J/m², with a bare work function of 3.35 eV for YPt₃ and Pt–Be nearest across (its joined cell's furthest atom, of Be, moved 2.15 Å; less sure, for a rearranged joined cell)", "in the same DFT with YPt₃ ending in Pt, YPt at 1.4 Å, Pt₂ at 2.9 Å (the cut goes through a plane of Pt₂, and leaves it partly filled, with Pt), which ranks 0.37 J/m² behind: electron barrier 1.52 eV, hole barrier 2.56 eV, dipole −0.42 eV and work of separation 1.39 J/m², with a bare work function of 4.20 eV for YPt₃ and Pt–Be nearest across (its joined cell's furthest atom, of Pt, moved 0.90 Å)"], "bonding": "shortest distance across 2.25 Å (Pt–Be, the film's atom first); contacts within 1.17 times their covalent radii and 0.7 Å of both atoms' shortest: Pt–Be 6.0 per nm² at 2.25–2.37 Å, Pt–S 8.0 per nm² at 2.31–2.38 Å", "structure": {"cell_A": [[3.44, 4.865, 0.0], [-6.88, 4.865, 0.0], [0.0, 0.0, 43.2]], "symbols": "Be S Be S Be S Be S Be S Be S Be S Be S Be S Be S Be S Be S Be S Be S Be S Be S Be S Be S Be S Be S Be S Be S Be S Be S Be S Be S Be S Be S Be S Be S Be S Be S Be S Y Pt Pt Pt Y Pt Pt Pt Y Pt Pt Pt Y Pt Pt Pt Y Pt Pt Pt Y Pt Pt Pt Y Pt Pt Pt Y Pt Pt Pt", "substrate_atoms": 66, "positions_from_the_learned_potential_A": [[-3.44, 4.53, 7.7], [-1.72, 8.45, 7.2], [-1.72, 7.3, 8.95], [-3.44, 6.08, 9.01], [-3.44, 4.86, 10.74], [-1.72, 8.51, 10.71], [-1.72, 7.3, 12.43], [-3.44, 6.08, 12.43], [-3.44, 4.86, 14.15], [-1.72, 8.51, 14.15], [-1.72, 7.3, 15.87], [-3.44, 6.08, 15.87], [-3.44, 4.86, 17.59], [-5.16, 3.65, 17.59], [-1.72, 7.3, 19.31], [-3.44, 6.08, 19.31], [-3.44, 4.87, 21.02], [-5.16, 3.67, 21.01], [-1.71, 7.28, 22.66], [-3.43, 6.08, 22.76], [-3.03, 5.3, 24.68], [-1.88, 8.4, 24.43], [-3.44, 9.39, 7.7], [1.72, 3.59, 7.2], [-5.16, 7.3, 8.95], [0.0, 1.22, 9.01], [-3.44, 9.73, 10.74], [1.72, 3.64, 10.71], [-5.16, 7.3, 12.43], [0.0, 1.22, 12.43], [-6.88, 4.86, 14.15], [1.72, 3.65, 14.15], [-5.16, 7.3, 15.87], [0.0, 1.22, 15.87], [-6.88, 4.86, 17.59], [1.72, 3.65, 17.59], [-5.16, 7.3, 19.31], [0.0, 1.22, 19.31], [-0.0, 0.0, 21.01], [1.72, 3.65, 21.04], [-5.17, 7.26, 22.71], [-0.01, 1.23, 22.75], [-3.49, 9.62, 24.31], [1.74, 3.61, 24.49], [-0.0, 4.53, 7.7], [-1.72, 3.59, 7.2], [-1.72, 2.43, 8.95], [0.0, 6.08, 9.01], [0.0, 4.86, 10.74], [-1.72, 3.64, 10.71], [-1.72, 2.43, 12.43], [0.0, 6.08, 12.43], [0.0, 4.86, 14.15], [-1.72, 3.65, 14.15], [-1.72, 2.43, 15.87], [0.0, 6.08, 15.87], [0.0, 4.86, 17.59], [-1.72, 3.65, 17.59], [-1.72, 2.43, 19.31], [0.0, 6.08, 19.31], [-0.0, 4.86, 21.0], [-1.72, 3.66, 21.02], [-1.74, 2.44, 22.71], [-0.0, 6.1, 22.71], [-0.01, 4.72, 24.22], [-1.7, 3.61, 24.44], [-3.5, 9.54, 36.0], [-5.22, 7.1, 35.82], [-0.93, 2.23, 34.73], [0.81, 4.68, 34.73], [-5.22, 7.1, 33.15], [-3.5, 9.54, 33.25], [0.81, 4.68, 31.77], [-0.93, 2.22, 31.77], [-3.49, 9.52, 30.36], [-5.21, 7.11, 30.31], [-0.88, 2.23, 28.98], [0.77, 4.65, 29.01], [-5.19, 7.16, 27.35], [-3.46, 9.63, 27.55], [0.88, 4.87, 26.31], [-0.99, 2.18, 26.22], [-0.06, 7.1, 36.0], [-1.78, 4.67, 35.82], [-4.37, 4.66, 34.73], [-2.63, 7.11, 34.73], [-1.78, 4.67, 33.15], [-0.06, 7.1, 33.25], [-2.63, 7.12, 31.77], [-4.37, 4.65, 31.77], [-0.07, 7.11, 30.37], [-1.78, 4.66, 30.35], [-4.32, 4.72, 28.96], [-2.68, 7.06, 28.93], [-1.76, 4.62, 27.49], [-0.07, 7.06, 27.59], [-2.54, 7.04, 26.22], [-4.4, 4.59, 26.3]], "relaxed_positions_A": [[-3.44, 4.53, 7.7], [-1.72, 8.45, 7.2], [-1.72, 7.3, 8.95], [-3.44, 6.08, 9.01], [-3.44, 4.86, 10.74], [-1.72, 8.51, 10.71], [-1.72, 7.3, 12.43], [-3.44, 6.08, 12.43], [-3.44, 4.86, 14.15], [-1.72, 8.51, 14.15], [-1.72, 7.3, 15.87], [-3.44, 6.08, 15.87], [-3.44, 4.86, 17.59], [-5.16, 3.65, 17.59], [-1.72, 7.3, 19.31], [-3.44, 6.08, 19.31], [-3.43, 4.87, 21.04], [-5.16, 3.67, 21.01], [-1.72, 7.29, 22.68], [-3.43, 6.08, 22.77], [-3.04, 5.32, 24.72], [-1.92, 8.4, 24.45], [-3.44, 9.39, 7.7], [1.72, 3.59, 7.2], [-5.16, 7.3, 8.95], [0.0, 1.22, 9.01], [-3.44, 9.73, 10.74], [1.72, 3.64, 10.71], [-5.16, 7.3, 12.43], [0.0, 1.22, 12.43], [-6.88, 4.86, 14.15], [1.72, 3.65, 14.15], [-5.16, 7.3, 15.87], [0.0, 1.22, 15.87], [-6.88, 4.86, 17.59], [1.72, 3.65, 17.59], [-5.16, 7.3, 19.31], [0.0, 1.22, 19.31], [-0.01, -0.0, 21.03], [1.72, 3.64, 21.04], [-5.17, 7.26, 22.74], [-0.01, 1.23, 22.75], [-3.52, 9.68, 24.37], [1.72, 3.64, 24.46], [-0.0, 4.53, 7.7], [-1.72, 3.59, 7.2], [-1.72, 2.43, 8.95], [0.0, 6.08, 9.01], [0.0, 4.86, 10.74], [-1.72, 3.64, 10.71], [-1.72, 2.43, 12.43], [0.0, 6.08, 12.43], [0.0, 4.86, 14.15], [-1.72, 3.65, 14.15], [-1.72, 2.43, 15.87], [0.0, 6.08, 15.87], [0.0, 4.86, 17.59], [-1.72, 3.65, 17.59], [-1.72, 2.43, 19.31], [0.0, 6.08, 19.31], [-0.0, 4.86, 21.02], [-1.72, 3.65, 21.02], [-1.74, 2.44, 22.72], [-0.01, 6.1, 22.73], [-0.03, 4.75, 24.29], [-1.71, 3.61, 24.44], [-3.48, 9.52, 36.01], [-5.2, 7.08, 35.83], [-0.91, 2.21, 34.74], [0.83, 4.66, 34.74], [-5.2, 7.08, 33.16], [-3.48, 9.52, 33.26], [0.83, 4.66, 31.78], [-0.91, 2.2, 31.78], [-3.47, 9.51, 30.39], [-5.21, 7.09, 30.3], [-0.89, 2.2, 28.97], [0.8, 4.62, 29.02], [-5.2, 7.12, 27.39], [-3.46, 9.59, 27.59], [0.92, 4.85, 26.34], [-1.0, 2.16, 26.19], [-0.04, 7.09, 36.01], [-1.76, 4.65, 35.83], [-4.35, 4.64, 34.74], [-2.61, 7.1, 34.74], [-1.76, 4.65, 33.16], [-0.04, 7.08, 33.26], [-2.61, 7.1, 31.78], [-4.35, 4.64, 31.78], [-0.05, 7.09, 30.4], [-1.76, 4.64, 30.35], [-4.29, 4.7, 28.96], [-2.66, 7.03, 28.94], [-1.74, 4.6, 27.5], [-0.05, 7.04, 27.63], [-2.54, 7.06, 26.25], [-4.42, 4.53, 26.31]], "largest_force_eV_per_A": 0.016}, "run_times": ["structure search with the learned potential PET-MAD and D3 (98 atoms): 140 s on 16 vCPUs (Intel Xeon).", "r²SCAN+rVV10 potentials and edges of a bulk crystal in our DFT code (2 atoms): 4 s on 16 vCPUs (AMD EPYC).", "HSE06 band edges of a bulk crystal in our DFT code (2 atoms): 6 s on 16 vCPUs (AMD EPYC).", "r²SCAN+rVV10 relaxation of a slab in our DFT code, 7 runs (32 to 98 atoms): 28 to 472 s each on 16 vCPUs (AMD EPYC, Intel Xeon).", "r²SCAN+rVV10 single point of a slab in our DFT code, 7 runs (32 to 98 atoms): 17 to 228 s each on 16 vCPUs (AMD EPYC, Intel Xeon)."]}